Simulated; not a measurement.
{"material": "I4₁/amd Sn(110) on Fm-3m HfO₂(111)", "family": "metals on semiconductors and insulators", "design": {"substrate": "HfO2 Fm-3m", "film": "Sn", "fit": 1}, "method": "One abrupt interface between two stoichiometric slabs in vacuum, at 0 K, with the film strained to the substrate. Indices are on the axes of each space group's standard setting. Each crystal was relaxed beforehand in r²SCAN+rVV10 in VASP. The learned potential PET-MAD ranked its faces and endings, and with D3 chose the arrangement, and but for magnetic metals and some other magnets set the film's thinning and inner displacements and each slab's far face, which DFT holds as they are. r²SCAN+rVV10 in our DFT code (PAW, 480 eV, dipole correction) relaxed up to 6 Å on each side of the interface, and the same atoms of each slab alone, for up to three pairs of endings. The values are those of the pair with the highest work of separation less the cost of its two cuts, which is the potential's less what the bare slabs gain in DFT. Band edges are those of the unstrained bulk crystals in HSE06, plus any spin–orbit shift from r²SCAN in VASP, lined up by the atoms' potentials in each slab's middle, and followed to the interface along any field there.", "check_against_measurements": {"summary": "The barriers were compared with published measurements on 249 pairs, whatever face was measured and with a pair's two barriers related by its measured gap, and were 0.45 eV off for electrons and 0.53 for holes (root mean square), with the largest misses on wide gaps. Their differences between two substrates under one metal beat predicting none, though for electrons only narrowly without the gaps of over 5 eV, but those between two metals on one substrate didn't: they were 0.44 eV off against 0.38, though 70% of those measured at 0.2 eV or more had the right sign. The works were compared with those of 62 pairs, mostly from liquid drops on ceramics or glass and then raised by 28% (the median by which the solid metals' calculated surface energies exceed their liquids' measured surface tensions), and were 0.76 J/m² too high on average, most of all on nitrides, SiC and diamond, and their differences were worse than predicting none (1.04 against 0.54 J/m²). The dipole is unchecked. Where two metals' barriers were calculated to differ by 0.65 eV or more, the measured difference was typically a third of that, so a ranking of metals is the calculation's, and may not hold in real contacts. The 25 electron barriers that were calculated at 0.6 eV or less, with 1.5 eV or more for holes, were 0.5 eV too low on average. About a fifth of the library was added after this comparison: most of its magnets, ordered alloys and semimetals, every crystal of over 24 atoms, and those with Pr, Nd or a noble gas. Eleven electron barriers with those metals, seven of them Cr's, were then 0.77 eV off, or 0.43 without Cr on BN, which was 2.2 eV too low. Three more were stopped unfinished.", "properties": {"electron barrier": {"bar": "missed, with an error in a change of substrate of 0.63 eV, against a bar of 0.40 and 1.31 for predicting no change", "least_change_taken_as_resolved": "0.65 eV"}, "hole barrier": {"bar": "missed, with an error in a change of substrate of 0.80 eV, against a bar of 0.40 and 1.71 for predicting no change", "least_change_taken_as_resolved": "0.8 eV"}}, "failed": {"a barrier's change between two metals on one substrate": "an error of 0.44 eV, against a bar of 0.40 and 0.38 for predicting no change", "work of separation": "an error in a change of 1.04 J/m², against a bar of 0.45 and 0.54 for predicting no change"}}, "known_limit": "Against measurements of liquid metals on crystals with a gap, this method's works of separation did worse than predicting no change. They are those of ideal, clean faces, and can be many times the measured ones, above all on diamond, SiC and nitrides. Our DFT code often warns that a k-mesh, which is shifted off Γ, lacks the crystal's symmetry. For 107 bulk crystals with that warning, the HSE06 gaps were within 0.1 eV of VASP's. Its effect on the slabs is untested.", "warnings": ["Nothing tests how far the two crystals would react in time, or whether this interface could be grown. Other faces, endings or oxygen contents can give very different values."], "caution": "Some of these results are doubtful; see the notes after them.", "substrate": {"formula": "HfO2", "space_group": "Fm-3m", "lattice_lengths_A": [5.038, 5.038, 5.038], "face": "(111)", "cells_in_the_ending": 1, "outer_planes_before_relaxing": "O, Hf at 0.7 Å, O at 1.5 Å, O at 2.9 Å", "on_the_relaxed_bare_face": "each element's outermost atom lies at a depth of 0.0 Å for O and 0.8 Å for Hf", "hse06_gap_eV": 5.43, "r2scan_rvv10_gap_without_spin_orbit_coupling_eV": 4.29, "spin_orbit_coupling_included": true, "bare_ionisation_energy_eV": 7.87, "bare_electron_affinity_eV": 2.43}, "film": {"formula": "Sn", "space_group": "I4_1/amd", "lattice_lengths_A": [5.836, 5.836, 3.185], "face": "(110)", "cells_in_the_ending": 1, "outer_planes_before_relaxing": "Sn, Sn at 2.1 Å", "note": "The lattice lengths are the unstrained crystal's, and the bare levels the strained film's.", "bare_work_function_eV": 4.55}, "fit": "5 cells of Sn(110) on 6 of HfO₂(111), with [1-13] along [1-21], in 65.9 Å² and 156 atoms; the film is strained by +3.9% and −3.4% in the plane and +0.2% along its normal", "values": {"electron_barrier_eV": 1.82, "hole_barrier_eV": 3.62, "work_of_separation_J_per_m2": 0.42, "shortest_distance_across_A": 2.08, "interface_dipole_eV": 0.3}, "standard_errors": {}, "definitions": {"electron_barrier_eV": "The substrate's conduction edge less the Fermi level.", "hole_barrier_eV": "The Fermi level less the substrate's valence edge.", "work_of_separation_J_per_m2": "The energy to part the interface into two relaxed slabs, with the film still strained.", "shortest_distance_across_A": "The shortest distance between an atom of the substrate and one of the film.", "interface_dipole_eV": "How far joining raises the film's levels against the substrate's, from where a common vacuum level puts them."}, "search": ["the learned potential PET-MAD, with D3's dispersion, relaxed 32 placings, and has a work of separation of 0.52 J/m² for this one", "HfO₂ ends, before relaxing and in one cell of its face, in O, Hf at 0.7 Å, O at 1.5 Å, O at 2.9 Å", "Sn ends, before relaxing and in one cell of its face, in Sn, Sn at 2.1 Å"], "other_endings": [], "bonding": "shortest distance across 2.08 Å (Sn–O, the film's atom first); contacts within 1.17 times their covalent radii and 0.7 Å of both atoms' shortest: Sn–O 1.5 per nm² at 2.08 Å, Sn–Hf 4.5 per nm² at 3.09–3.54 Å", "structure": {"cell_A": [[0.0, 6.17, 0.0], [-10.687, 0.0, 0.0], [0.0, 0.0, 44.8]], "symbols": "O Hf O O Hf O O Hf O O Hf O O Hf O O Hf O O Hf O O Hf O O Hf O O Hf O O Hf O O Hf O O Hf O O Hf O O Hf O O Hf O O Hf O O Hf O O Hf O O Hf O O Hf O O Hf O O Hf O O Hf O O Hf O O Hf O O Hf O O Hf O O Hf O O Hf O O Hf O O Hf O O Hf O O Hf O O Hf O O Hf O O Hf O O Hf O O Hf O O Hf O O Hf O O Hf O Sn Sn Sn Sn Sn Sn Sn Sn Sn Sn Sn Sn Sn Sn Sn Sn Sn Sn Sn Sn Sn Sn Sn Sn Sn Sn Sn Sn Sn Sn", "substrate_atoms": 126, "positions_from_the_learned_potential_A": [[-7.12, 2.06, 6.51], [-7.13, 6.16, 7.31], [-5.34, 1.03, 8.04], [-7.12, 6.17, 9.44], [-5.35, 1.03, 10.18], [-7.12, 2.06, 10.91], [-5.34, 1.03, 12.38], [-7.12, 2.06, 13.1], [-7.12, 0.0, 13.83], [-7.12, 2.06, 15.29], [-7.12, 0.0, 16.01], [-5.34, 1.03, 16.74], [-7.12, 0.0, 18.19], [-5.34, 1.03, 18.92], [-7.12, 2.06, 19.65], [-5.37, 1.04, 21.18], [-7.15, 2.08, 21.87], [-7.15, 6.02, 22.59], [-7.42, 1.83, 24.05], [-6.97, 6.08, 24.7], [-5.32, 1.07, 25.46], [-8.9, 5.14, 6.51], [-8.91, 3.08, 7.31], [-7.12, 4.11, 8.04], [-8.91, 3.08, 9.44], [-7.13, 4.11, 10.18], [-8.91, 5.14, 10.91], [-7.12, 4.11, 12.38], [-8.91, 5.14, 13.1], [-8.91, 3.09, 13.83], [-8.91, 5.14, 15.29], [-8.91, 3.09, 16.01], [-7.12, 4.11, 16.74], [-8.91, 3.09, 18.19], [-7.12, 4.11, 18.92], [-8.91, 5.14, 19.65], [-7.1, 4.06, 21.08], [-8.9, 5.17, 21.75], [-8.87, 3.32, 22.69], [-8.93, 5.35, 24.47], [-8.91, 3.18, 24.78], [-7.04, 3.96, 25.4], [-3.56, 2.06, 6.51], [-3.57, 6.16, 7.31], [-1.78, 1.03, 8.04], [-3.56, 6.17, 9.44], [-1.79, 1.03, 10.18], [-3.56, 2.06, 10.91], [-1.78, 1.03, 12.38], [-3.56, 2.06, 13.1], [-3.56, 0.0, 13.83], [-3.56, 2.06, 15.29], [-3.56, 0.0, 16.01], [-1.78, 1.03, 16.74], [-3.56, 0.0, 18.19], [-1.78, 1.03, 18.92], [-3.56, 2.06, 19.65], [-1.75, 1.07, 21.18], [-3.58, 2.04, 21.81], [-3.54, 6.12, 22.54], [-3.51, 2.0, 23.94], [-3.53, 0.02, 24.69], [-1.75, 1.18, 25.58], [-5.34, 5.14, 6.51], [-5.35, 3.08, 7.31], [-3.56, 4.11, 8.04], [-5.34, 3.08, 9.44], [-3.57, 4.11, 10.18], [-5.34, 5.14, 10.91], [-3.56, 4.11, 12.38], [-5.34, 5.14, 13.1], [-5.34, 3.09, 13.83], [-5.34, 5.14, 15.29], [-5.34, 3.09, 16.01], [-3.56, 4.11, 16.74], [-5.34, 3.09, 18.19], [-3.56, 4.11, 18.92], [-5.34, 5.14, 19.65], [-3.6, 4.06, 21.14], [-5.35, 5.12, 21.8], [-5.42, 3.06, 22.7], [-5.27, 5.17, 24.02], [-5.27, 3.05, 24.79], [-3.53, 4.05, 25.46], [-10.69, 2.06, 6.51], [-0.0, 6.16, 7.31], [-8.9, 1.03, 8.04], [-10.69, 6.17, 9.44], [-8.91, 1.03, 10.18], [-0.0, 2.06, 10.91], [-8.91, 1.03, 12.38], [0.0, 2.06, 13.1], [-0.0, 0.0, 13.83], [0.0, 2.06, 15.29], [-0.0, 0.0, 16.01], [-8.91, 1.03, 16.74], [-0.0, 0.0, 18.19], [-8.91, 1.03, 18.92], [0.0, 2.06, 19.65], [-8.91, 1.12, 21.19], [-0.01, 2.1, 21.8], [-10.63, 6.11, 22.6], [-10.64, 2.08, 23.94], [-0.05, 0.16, 24.74], [-9.36, 1.48, 26.01], [-1.78, 5.14, 6.51], [-1.78, 3.08, 7.31], [-10.69, 4.11, 8.04], [-1.78, 3.08, 9.44], [-0.01, 4.11, 10.18], [-1.78, 5.14, 10.91], [-0.0, 4.11, 12.38], [-1.78, 5.14, 13.1], [-1.78, 3.09, 13.83], [-1.78, 5.14, 15.29], [-1.78, 3.09, 16.01], [-0.0, 4.11, 16.74], [-1.78, 3.09, 18.19], [0.0, 4.11, 18.92], [-1.78, 5.14, 19.65], [-10.68, 4.09, 21.1], [-1.77, 5.15, 21.83], [-1.77, 3.17, 22.61], [-1.74, 5.25, 24.07], [-1.8, 3.1, 24.7], [-0.13, 4.08, 25.71], [-0.77, 1.85, 38.29], [-9.32, 2.48, 36.33], [-10.39, 0.62, 34.15], [-10.25, 3.25, 32.06], [-1.14, 1.66, 29.9], [-9.28, 1.7, 28.09], [-2.91, 4.32, 38.29], [-0.77, 4.95, 36.33], [-1.84, 3.09, 34.15], [-1.67, 5.74, 32.14], [-3.09, 4.08, 30.13], [-0.55, 4.14, 27.94], [-7.18, 3.09, 38.29], [-5.05, 3.72, 36.33], [-6.12, 1.86, 34.15], [-5.94, 4.55, 32.16], [-7.32, 3.06, 29.97], [-4.95, 2.99, 28.18], [-5.05, 0.62, 38.29], [-2.91, 1.25, 36.33], [-3.98, 5.56, 34.15], [-3.83, 2.02, 32.19], [-5.22, 0.51, 30.08], [-2.86, 0.14, 28.06], [-9.32, 5.55, 38.29], [-7.19, 0.01, 36.33], [-8.26, 4.33, 34.15], [-8.11, 0.86, 32.09], [-9.39, 5.4, 29.91], [-6.93, 5.52, 28.08]], "relaxed_positions_A": [[-7.12, 2.06, 6.51], [-7.13, 6.16, 7.31], [-5.34, 1.03, 8.04], [-7.12, 6.17, 9.44], [-5.35, 1.03, 10.18], [-7.12, 2.06, 10.91], [-5.34, 1.03, 12.38], [-7.12, 2.06, 13.1], [-7.12, 0.0, 13.83], [-7.12, 2.06, 15.29], [-7.12, 0.0, 16.01], [-5.34, 1.03, 16.74], [-7.12, 0.0, 18.19], [-5.34, 1.03, 18.92], [-7.12, 2.06, 19.65], [-5.46, 1.13, 21.19], [-7.14, 2.12, 21.92], [-7.13, 5.96, 22.62], [-7.36, 1.87, 24.02], [-6.91, 6.13, 24.72], [-5.37, 1.15, 25.63], [-8.9, 5.14, 6.51], [-8.91, 3.08, 7.31], [-7.12, 4.11, 8.04], [-8.91, 3.08, 9.44], [-7.13, 4.11, 10.18], [-8.91, 5.14, 10.91], [-7.12, 4.11, 12.38], [-8.91, 5.14, 13.1], [-8.91, 3.09, 13.83], [-8.91, 5.14, 15.29], [-8.91, 3.09, 16.01], [-7.12, 4.11, 16.74], [-8.91, 3.09, 18.19], [-7.12, 4.11, 18.92], [-8.91, 5.14, 19.65], [-7.12, 4.04, 21.06], [-8.89, 5.19, 21.76], [-8.9, 3.39, 22.74], [-8.88, 5.52, 24.62], [-8.93, 3.28, 24.82], [-6.98, 4.04, 25.3], [-3.56, 2.06, 6.51], [-3.57, 6.16, 7.31], [-1.78, 1.03, 8.04], [-3.56, 6.17, 9.44], [-1.79, 1.03, 10.18], [-3.56, 2.06, 10.91], [-1.78, 1.03, 12.38], [-3.56, 2.06, 13.1], [-3.56, 0.0, 13.83], [-3.56, 2.06, 15.29], [-3.56, 0.0, 16.01], [-1.78, 1.03, 16.74], [-3.56, 0.0, 18.19], [-1.78, 1.03, 18.92], [-3.56, 2.06, 19.65], [-1.67, 1.14, 21.19], [-3.58, 2.02, 21.86], [-3.56, 6.14, 22.07], [-3.54, 1.82, 23.96], [-3.52, 0.06, 25.15], [-1.7, 1.22, 25.68], [-5.34, 5.14, 6.51], [-5.35, 3.08, 7.31], [-3.56, 4.11, 8.04], [-5.34, 3.08, 9.44], [-3.57, 4.11, 10.18], [-5.34, 5.14, 10.91], [-3.56, 4.11, 12.38], [-5.34, 5.14, 13.1], [-5.34, 3.09, 13.83], [-5.34, 5.14, 15.29], [-5.34, 3.09, 16.01], [-3.56, 4.11, 16.74], [-5.34, 3.09, 18.19], [-3.56, 4.11, 18.92], [-5.34, 5.14, 19.65], [-3.59, 3.98, 21.09], [-5.3, 5.13, 21.85], [-5.39, 3.15, 22.76], [-5.1, 5.36, 24.03], [-5.26, 3.05, 24.83], [-3.51, 3.98, 25.49], [-10.69, 2.06, 6.51], [-0.0, 6.16, 7.31], [-8.9, 1.03, 8.04], [-10.69, 6.17, 9.44], [-8.91, 1.03, 10.18], [-0.0, 2.06, 10.91], [-8.91, 1.03, 12.38], [0.0, 2.06, 13.1], [0.0, 0.0, 13.83], [0.0, 2.06, 15.29], [0.0, 0.0, 16.01], [-8.91, 1.03, 16.74], [0.0, 0.0, 18.19], [-8.91, 1.03, 18.92], [0.0, 2.06, 19.65], [-8.9, 1.14, 21.22], [0.0, 2.16, 21.85], [-10.63, 5.98, 22.64], [-10.61, 1.99, 23.92], [-0.11, 0.08, 24.73], [-9.33, 1.77, 26.13], [-1.78, 5.14, 6.51], [-1.78, 3.08, 7.31], [-10.69, 4.11, 8.04], [-1.78, 3.08, 9.44], [-0.01, 4.11, 10.18], [-1.78, 5.14, 10.91], [0.0, 4.11, 12.38], [-1.78, 5.14, 13.1], [-1.78, 3.09, 13.83], [-1.78, 5.14, 15.29], [-1.78, 3.09, 16.01], [0.0, 4.11, 16.74], [-1.78, 3.09, 18.19], [0.0, 4.11, 18.92], [-1.78, 5.14, 19.65], [-10.68, 4.07, 21.05], [-1.8, 5.17, 21.86], [-1.78, 3.22, 22.7], [-1.96, 5.47, 24.01], [-1.78, 3.06, 24.75], [-0.15, 4.16, 25.34], [-1.08, 1.97, 38.55], [-9.64, 2.6, 36.58], [-10.71, 0.74, 34.41], [-10.56, 3.31, 32.35], [-1.28, 1.71, 29.92], [-9.35, 1.76, 28.21], [-3.22, 4.44, 38.55], [-1.09, 5.07, 36.58], [-2.16, 3.21, 34.41], [-2.04, 5.91, 32.38], [-3.32, 4.17, 30.31], [-0.99, 4.34, 28.34], [-7.5, 3.21, 38.55], [-5.36, 3.84, 36.58], [-6.43, 1.98, 34.41], [-6.31, 4.76, 32.42], [-7.53, 3.18, 30.21], [-5.28, 3.3, 28.27], [-5.36, 0.74, 38.55], [-3.23, 1.37, 36.58], [-4.3, 5.68, 34.41], [-4.13, 2.07, 32.41], [-5.49, 0.6, 30.15], [-3.22, 0.23, 28.22], [-9.63, 5.67, 38.55], [-7.5, 0.13, 36.58], [-8.57, 4.44, 34.41], [-8.45, 0.96, 32.34], [-9.69, 5.38, 30.24], [-7.32, 5.6, 28.2]], "largest_force_eV_per_A": 0.058}, "notes_on_the_results": {"warnings": ["In the joined cell, through much of the slab of Sn, some distances between neighbours have changed by about 0.3 Å beyond any strain, so it may no longer have the structure that is named."]}, "run_times": ["structure search with the learned potential PET-MAD and D3 (156 atoms): 476 s on 16 vCPUs (AMD EPYC).", "r²SCAN+rVV10 potentials and edges of a bulk crystal in our DFT code (3 atoms): 7 s on 16 vCPUs (Intel Xeon).", "HSE06 band edges of a bulk crystal in our DFT code (3 atoms): 8 s on 16 vCPUs (Intel Xeon).", "r²SCAN+rVV10 relaxation of a slab in our DFT code, 3 runs (30 to 156 atoms): 68 to 1,708 s each on 16 vCPUs (AMD EPYC, Intel Xeon).", "r²SCAN+rVV10 single point of a slab in our DFT code (156 atoms): 324 s on 60 vCPUs (AMD EPYC).", "r²SCAN+rVV10 single point of a slab in our DFT code, 2 runs (30 to 126 atoms): 29 to 137 s each on 16 vCPUs (AMD EPYC)."]}